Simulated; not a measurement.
{"formula": "BaBi15Ti12O48", "space_group": "P1", "property": "magnetic ground state among collinear orders", "method": {"name": "r²SCAN", "program": "dft", "known_error": "On insulators without a U in our tests, it told rightly whether a magnet has a net moment or is an antiferromagnet in 124 of 135, missed measured ordered moments by 0.4 μB on average, and gave an order to 9 of 22 that really have none. Its competing phases and elements may have used any of our builds. Put on one zero, their energies agreed within 0.13 meV per atom in nine of ten, but about one magnetic run in fifty ended in another state."}, "notes": ["The moments are spins alone, and a site's is that within a sphere whose radius is about 0.4 of its atom's shortest bond.", "A label such as Bi2 counts that element's sites, in the structure's order.", "The values with spin–orbit coupling rest on a further run, with no atom moved and the spins started along c. All the others leave it out."], "caution": "Some of these results are doubtful; see the notes after them.", "structure": {"cell": {"a": 5.438, "b": 10.777, "c": 17.06, "alpha": 90.11, "beta": 80.94, "gamma": 89.98}, "sites": [["Ba", "1a", -0.0078, -0.0015, 0.0014], ["Bi", "1a", 0.088, 0.0048, 0.7449], ["Bi", "1a", 0.1002, 0.5088, 0.7423], ["Bi", "1a", 0.2031, 0.0143, 0.4614], ["Bi", "1a", 0.2086, 0.5132, 0.4608], ["Bi", "1a", 0.2955, 0.2599, 0.3078], ["Bi", "1a", 0.2938, 0.7606, 0.3098], ["Bi", "1a", 0.4439, 0.7427, 0.0196], ["Bi", "1a", 0.4472, 0.2393, 0.0188], ["Bi", "1a", 0.5956, 0.2483, 0.7453], ["Bi", "1a", 0.5959, 0.7547, 0.746], ["Bi", "1a", 0.7037, 0.741, 0.4619], ["Bi", "1a", 0.7081, 0.2426, 0.46], ["Bi", "1a", 0.7934, 0.9942, 0.3097], ["Bi", "1a", 0.7967, 0.4943, 0.3083], ["Bi", "1a", 0.9464, 0.508, 0.0154], ["Ti", "1a", 0.0738, 0.2593, 0.8742], ["Ti", "1a", 0.0746, 0.7549, 0.8669], ["Ti", "1a", 0.2035, 0.2546, 0.6198], ["Ti", "1a", 0.2003, 0.7584, 0.6218], ["Ti", "1a", 0.4268, 0.4976, 0.1384], ["Ti", "1a", 0.4311, 0.9994, 0.1422], ["Ti", "1a", 0.5652, 0.0018, 0.8711], ["Ti", "1a", 0.5806, 0.4959, 0.8696], ["Ti", "1a", 0.6951, 0.0013, 0.6217], ["Ti", "1a", 0.707, 0.4966, 0.6214], ["Ti", "1a", 0.9207, 0.759, 0.1421], ["Ti", "1a", 0.9216, 0.2512, 0.1384], ["O", "1a", 0.0145, 0.9025, 0.6226], ["O", "1a", 0.0272, 0.4061, 0.6225], ["O", "1a", 0.0262, 0.1314, 0.3806], ["O", "1a", 0.0244, 0.8821, 0.3823], ["O", "1a", 0.0281, 0.6309, 0.3815], ["O", "1a", 0.0256, 0.3815, 0.3806], ["O", "1a", 0.0628, 0.7233, 0.9785], ["O", "1a", 0.0653, 0.2379, 0.9837], ["O", "1a", 0.1779, 0.3003, 0.753], ["O", "1a", 0.1831, 0.7912, 0.7488], ["O", "1a", 0.197, 0.8753, 0.1094], ["O", "1a", 0.202, 0.3805, 0.1043], ["O", "1a", 0.2076, 0.1356, 0.1159], ["O", "1a", 0.2149, 0.6334, 0.1126], ["O", "1a", 0.2639, 0.2228, 0.5155], ["O", "1a", 0.2688, 0.7176, 0.5178], ["O", "1a", 0.3257, 0.1125, 0.8451], ["O", "1a", 0.3367, 0.6051, 0.8389], ["O", "1a", 0.386, 0.8533, 0.8762], ["O", "1a", 0.3749, 0.9889, 0.2447], ["O", "1a", 0.3818, 0.4851, 0.2407], ["O", "1a", 0.4028, 0.3529, 0.8788], ["O", "1a", 0.423, 0.1132, 0.6538], ["O", "1a", 0.4263, 0.6063, 0.6585], ["O", "1a", 0.5237, 0.3503, 0.6243], ["O", "1a", 0.5184, 0.8507, 0.6219], ["O", "1a", 0.5072, 0.033, 0.9799], ["O", "1a", 0.5269, 0.1242, 0.3809], ["O", "1a", 0.5275, 0.6233, 0.3812], ["O", "1a", 0.5238, 0.8732, 0.3825], ["O", "1a", 0.5258, 0.3735, 0.3802], ["O", "1a", 0.5561, 0.5407, 0.9798], ["O", "1a", 0.6751, 0.9716, 0.7486], ["O", "1a", 0.6972, 0.4599, 0.7513], ["O", "1a", 0.6864, 0.8733, 0.1135], ["O", "1a", 0.69, 0.1286, 0.1194], ["O", "1a", 0.7046, 0.3804, 0.1014], ["O", "1a", 0.7154, 0.6221, 0.1119], ["O", "1a", 0.7641, 0.535, 0.5177], ["O", "1a", 0.7666, 0.0371, 0.5171], ["O", "1a", 0.8331, 0.1447, 0.8526], ["O", "1a", 0.8433, 0.6398, 0.8404], ["O", "1a", 0.8776, 0.8934, 0.8735], ["O", "1a", 0.8786, 0.7647, 0.2447], ["O", "1a", 0.8945, 0.4056, 0.8841], ["O", "1a", 0.8799, 0.2704, 0.2407], ["O", "1a", 0.9293, 0.1464, 0.6541], ["O", "1a", 0.9316, 0.6417, 0.6566]], "relaxed_in": "r²SCAN", "starting_structure": "a guess, made by putting other elements into another crystal's structure, and relaxing or resizing it with learned potentials"}, "values": {"magnetic_order": "antiferromagnetic", "kind_of_order_is_decided_in_this_method": false, "net_moment_μB_per_formula_unit": 0.0, "site_moments_μB": {"Bi2": [0.09, -0.09], "O9": [0.18, -0.18], "O18": [0.12, -0.12], "O24": [0.14, -0.14], "O34": [0.1, -0.1], "O42": [0.06, -0.06], "O48": [0.07, -0.07]}, "with_spin_orbit": {"sizes_of_spin_moments_μB": {"O": {"from": 0.0, "to": 0.18}}}, "without_it_on_the_same_k_points": {"sizes_of_spin_moments_μB": {"O": {"from": 0.0, "to": 0.18}}}, "list_of_orders": [{"order": "the ground state's order (spins opposed in none of the O9–O9 pairs at 5.44 Å, all at 10.78 Å and all at 17.06 Å)", "energy_meV_per_magnetic_atom": -0.4}, {"order": "spins opposed in none of the O9–O9 pairs at 5.44 Å, all at 10.78 Å and none at 17.06 Å", "energy_meV_per_magnetic_atom": -0.3}, {"order": "parallel spins", "energy_meV_per_magnetic_atom": 0}, {"order": "spins opposed in none of the O9–O9 pairs at 5.44 Å, none at 10.78 Å and all at 17.06 Å", "energy_meV_per_magnetic_atom": 0.0}, {"order": "spins opposed in all of the O9–O9 pairs at 5.44 Å, all at 10.78 Å and all at 17.06 Å", "energy_meV_per_magnetic_atom": 0.2}]}, "ground_state": {"method": "r²SCAN", "program": "dft", "energy_above_hull_meV_per_atom": 11}, "notes_on_the_results": {"notes": ["By their coarse meshes of k-points, the list's energies can be several meV off.", "The magnetic order is undecided, since the lowest states are too close to rank with confidence. One of them has a net moment of 1.0 μB per formula unit, and the values are for another. Spins are parallel out to 7.50 Å, and opposed in all of the O18–O9 pairs at 7.71 Å and in all of the O24–O9 pairs at 7.72 Å. The spins form (0 1 −1) layers 1.7 to 5.4 Å apart, three up and three down.", "This is the lowest state found from nine collinear starts. The list's distances and energies, per magnetic atom, are from rougher runs with fewer k-points, on the structure relaxed from parallel spins. With the full k-points, and relaxed only where that promised a gain, this state lies 0.2 meV per magnetic atom below parallel spins. Relaxing this order promised next to no gain, so its structure is the one to which the parallel start relaxed. The gap depends on the order: in r²SCAN and on the same k-points, another state, with a net moment of 1.0 μB per formula unit, has a gap that is 0.08 eV narrower. The list leaves out further states, from +0.3 up. The atoms that count as magnetic here are 1/12 of the O.", "The ground state's band edges weren't searched for again with spin–orbit coupling, so its gap with that may be too wide.", "In r²SCAN, a gap as narrow as this crystal's is often half the real one, or less."]}}